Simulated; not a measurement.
{"formula": "Nb6AlTe", "space_group": "Pm-3", "property": "plasma frequency and Fermi velocity", "method": {"name": "r²SCAN", "program": "The DFT code and BoltzTraP2 26.3.1", "known_error": "In our tests on 28 metals, its plasma frequencies missed the measured ones by 13% in the median and were mostly too high, most of all in the magnets Fe and FeSn, at 1.7 and 2.6 times the measured."}, "notes": ["BoltzTraP2 interpolated the bands from 226 irreducible k-points. The sums over the Fermi surface are at 300 K, without spin–orbit coupling. The plasma frequency is Drude's, unscreened. All electrons are taken to have one mean free path λ, which isn't calculated. Correlations that make electrons heavier are left out."], "structure": {"cell": {"a": 5.229}, "sites": [["Nb", "6f", 0.2459, 0, 0.5], ["Al", "1a", 0, 0, 0], ["Te", "1b", 0.5, 0.5, 0.5]], "relaxed_in": "r²SCAN", "starting_structure": "a guess, made by putting other elements into another crystal's structure, and relaxing or resizing it with learned potentials"}, "values": {"plasma_frequency_eV": 2.83, "rms_fermi_velocity_1e5_m_per_s": 1.96, "resistivity_times_mean_free_path_1e-16_ohm_m2": 14.0}, "ground_state": {"method": "r²SCAN", "program": "dft", "energy_above_hull_meV_per_atom": 0, "magnetic_order": "none"}, "notes_on_the_results": {"notes": ["On their own k-mesh, these sums have 1.43 states per eV and atom at the Fermi level."]}, "run_times": {"this_property": ["r²SCAN single point with band energies, 2 runs (8 atoms, 432 k-points): 11 s (bands at 38 k-points) and 13 s (bands at 90 k-points) on 4 vCPUs (AMD EPYC).", "r²SCAN single point with band energies, 3 runs (8 atoms, 432 k-points): from 10 s (bands at 226 k-points) to 16 s (bands at 320 k-points) on 16 vCPUs (AMD EPYC), summing to 40 s.", "BoltzTraP2, band interpolation and Boltzmann transport, 3 runs (8 atoms, 10 bands): from 4 s (38 irreducible k-points) to 5 s (226 irreducible k-points) on 4 vCPUs (AMD EPYC), summing to 13 s.", "Together these used 13 vCPU-minutes."]}}